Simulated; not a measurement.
{"subject": "Diffusion of Zn along the Σ5 (210)[001] symmetric tilt boundary of Rh (fcc)", "series": ["Solutes and the host's own atoms diffusing along the Σ5 (210)[001] symmetric tilt boundary of Rh (fcc), in which the moving element changes", "Diffusion of Zn along grain boundaries of Rh (fcc), in which the boundary changes", "Diffusion of Zn along the Σ5 (210)[001] symmetric tilt boundary of metals, in which the host changes"], "method": "Plane-wave PAW r²SCAN, at a cutoff of 450 eV, with no spin–orbit coupling, zero-point energy, tunnelling or entropy. The periodic cell has 150 sites and one defect, 8.5 Å from its images. Its size is fixed, as are the atoms at its second boundary, 13.1 Å away. The perfect crystal's cell has 108 sites, and meshes that are about as dense. A learned potential proposed the defect's forms and the hops between them, some of several atoms at once, within about 4.5 Å of the boundary. An optimiser of ours then relaxed on r²SCAN's forces the forms that might be lowest, and the forms and saddles of the lowest routes, aiming at 0.03 eV/Å, on 5 k-points and with a Gaussian smearing of 0.25 eV. Those runs had no spin. It passed by those of the host's hops that the potential, corrected by the case's DFT results, put about 0.3 eV or more under their route's top. Hops in which atoms pass from site to site in a ring round the cell were left out. Each relaxed hop was traced from end to end, in steps that move no atom by more than about 1 Å, so a short one may have no points but its ends and its top. No frequencies were calculated. Each energy is a single point on 25 k-points, with a search for lower electronic states, extrapolated from a smearing of 0.15 eV. There the program solves a few k-points and interpolates to the rest, and the search's trials take a coarser mesh. The other methods are such single points on r²SCAN's deciding structures, on 25 k-points, scaled to their own volume of Rh: PBEsol (360 eV, lengths × 0.9943) and RPBE (360 eV, lengths × 1.0142). Lengths, charges and moments are r²SCAN's. A route is a chain of hops that carries Zn on without end, at least partly along the named direction, and its migration barrier is its highest point over that defect's lowest form. A guest and its vacancy or extra atom travel together, within about half the cell's width, so routes on which they part are left out. Each activation energy counts from the lowest state in its own cell, so where the boundary binds the mover it can have a higher one than the crystal and still carry more. An activation energy adds the cost of forming that defect from the lowest state of Zn in the same cell, with the host's atoms taken from or given to the perfect crystal.", "known_errors": "In random cases without a gap, a second search, twice as hard and on another potential, changed the easiest direction's value by 0.03 eV on average (2% of the mean value), and by over 0.1 eV in 4 of 32, and the other direction's by 0.02 eV on average (1% of the mean value), and by over 0.1 eV in 3 of 32. In tests, mostly of metals' grain boundaries, a new search in a cell of about twice the area changed the easiest direction's value by 0.15 eV on average (8% of the mean value), and by over 0.1 eV in 7 of 12, and the other direction's by 0.13 eV on average (6% of the mean value), and by over 0.1 eV in 3 of 11. One ordered boundary or interface at 0 K isn't a real one, which is more disordered and has many routes.", "lab_check": "This sort missed its lab check, of activation energies in metals. Differences between guests in one metal were off by 0.41 eV, or 148% of their measured size. Differences between metals' self-diffusion were off by 0.50 eV, or 54% of their measured size. Most guests' measurements are of the triple product, which includes segregation, and were compared with the route's top over the guest in the perfect crystal. The median of three of our higher-energy boundaries stood for a polycrystal. Each was taken in its easiest direction, though a real polycrystal needs the harder ones too.", "clean_boundary": {"method": "r²SCAN", "crystal": "fcc", "sigma": 5, "disorientation_deg": 36.87, "energy_J_m2": 1.457, "excess_volume_A": 0.38, "work_of_separation_J_m2": 4.15, "roomiest_hole_radius_A": 2.2, "roomiest_hole_radius_in_the_bulk_A": 1.9, "repeat_in_coincidence_cells": 1, "found_by": "A search of 1,798 trials on interatomic potentials, ranked by the learned PET-MAD, varied the grains' slide, the boundary's number of atoms and its repeat, at the crystal's composition. r²SCAN relaxed the lowest candidates, and this is the lowest of those that ended soundly, or the simplest that ties with it."}, "in_the_perfect_crystal": [{"defect": "Zn on a site", "searched": {"PET-MAD": {"starts": 5, "forms": 1}, "r²SCAN": {"forms": 1}}, "forms": [{"form": "A", "Zn": {"neighbours_A": {"Rh": [2.69, 2.69, 2.69, 2.69, 2.69, 2.69, 2.69, 2.69, 2.69, 2.69, 2.69, 2.69]}, "next_atom_beyond_those_A": 3.79, "Voronoi_volume_A3": 13.7, "from_the_nearest_Rh_site_A": 0.0, "Bader_charge_e": 0.52}, "over_the_lowest_form_eV": {"r²SCAN": 0.0}}], "lowest_form_over_the_lowest_state_of_Zn_here_eV": {"r²SCAN": 0.0, "PBEsol": 0.0, "RPBE": 0.0}}, {"defect": "Zn in place of Rh, with one Rh vacancy", "searched": {"PET-MAD": {"starts": 20, "forms": 5, "paths": 11}, "r²SCAN": {"forms": 4, "paths": 2, "further_tops_looked_at": 2}}, "forms": [{"form": "A", "Zn": {"neighbours_A": {"Rh": [2.68, 2.68, 2.68, 2.68, 2.69, 2.69, 2.7, 2.7, 2.7, 2.7, 2.71, 2.73]}, "next_atom_beyond_those_A": 3.77, "Voronoi_volume_A3": 13.8, "from_the_nearest_Rh_site_A": 0.03, "Bader_charge_e": 0.53}, "emptiest_Rh_site_before_it_was_emptied": {"neighbours_A": {"Rh": [2.69, 2.69, 2.69, 2.69, 2.69, 2.69, 2.69, 2.69, 2.69, 2.69, 2.69, 2.69]}, "next_atom_beyond_those_A": 3.8, "Voronoi_volume_A3": 13.7}, "nearest_atom_to_that_site_now_A": 2.63, "Zn_to_that_A": 5.35, "over_the_lowest_form_eV": {"r²SCAN": 0.0}}, {"form": "B", "Zn": {"neighbours_A": {"Rh": [2.65, 2.65, 2.65, 2.65, 2.67, 2.68, 2.72, 2.72, 2.72, 2.72, 2.76]}, "next_atom_beyond_those_A": 3.7, "Voronoi_volume_A3": 14.9, "from_the_nearest_Rh_site_A": 0.08, "Bader_charge_e": 0.5}, "emptiest_Rh_site_before_it_was_emptied": {"neighbours_A": {"Rh": [2.69, 2.69, 2.69, 2.69, 2.69, 2.69, 2.69, 2.69, 2.69, 2.69, 2.69, 2.69]}, "next_atom_beyond_those_A": 3.8, "Voronoi_volume_A3": 13.7}, "nearest_atom_to_that_site_now_A": 2.61, "Zn_to_that_A": 2.61, "over_the_lowest_form_eV": {"r²SCAN": 0.01}}, {"form": "C", "Zn": {"neighbours_A": {"Rh": [2.68, 2.68, 2.68, 2.69, 2.69, 2.69, 2.69, 2.69, 2.69, 2.69, 2.71, 2.71]}, "next_atom_beyond_those_A": 3.79, "Voronoi_volume_A3": 13.8, "from_the_nearest_Rh_site_A": 0.0, "Bader_charge_e": 0.51}, "emptiest_Rh_site_before_it_was_emptied": {"neighbours_A": {"Rh": [2.69, 2.69, 2.69, 2.69, 2.69, 2.69, 2.69, 2.69, 2.69, 2.69, 2.69, 2.69]}, "next_atom_beyond_those_A": 3.8, "Voronoi_volume_A3": 13.7}, "nearest_atom_to_that_site_now_A": 2.64, "Zn_to_that_A": 4.65, "over_the_lowest_form_eV": {"r²SCAN": 0.03}}, {"form": "D", "Zn": {"neighbours_A": {"Rh": [2.68, 2.68, 2.69, 2.69, 2.69, 2.69, 2.69, 2.69, 2.69, 2.69, 2.7, 2.7]}, "next_atom_beyond_those_A": 3.79, "Voronoi_volume_A3": 13.8, "from_the_nearest_Rh_site_A": 0.0, "Bader_charge_e": 0.51}, "emptiest_Rh_site_before_it_was_emptied": {"neighbours_A": {"Rh": [2.69, 2.69, 2.69, 2.69, 2.69, 2.69, 2.69, 2.69, 2.69, 2.69, 2.69, 2.69]}, "next_atom_beyond_those_A": 3.8, "Voronoi_volume_A3": 13.7}, "nearest_atom_to_that_site_now_A": 2.64, "Zn_to_that_A": 6.01, "over_the_lowest_form_eV": {"r²SCAN": 0.07}}], "lowest_form_over_the_lowest_state_of_Zn_here_eV": {"r²SCAN": 1.78, "PBEsol": 2.0, "RPBE": 1.65}, "main_hops": [{"hop": 1, "between_forms": ["B", "B"], "atoms_that_move_A": [["Zn", 2.53]], "Zn_at_the_top": {"neighbours_A": {"Rh": [2.43, 2.43, 2.43, 2.43]}, "next_atom_beyond_those_A": 2.94, "Voronoi_volume_A3": 17.1, "Bader_charge_e": 0.53}, "top_over_its_two_ends_eV": {"r²SCAN": [0.7, 0.7]}, "top_over_the_lowest_form_eV": {"r²SCAN": 0.71}}, {"hop": 2, "between_forms": ["B", "B"], "atoms_that_move_A": [["Rh", 2.65]], "Rh_at_the_top": {"neighbours_A": {"Rh": [2.44, 2.48, 2.5, 2.85, 2.86, 2.97, 2.97], "Zn": [2.45]}, "next_atom_beyond_those_A": 3.47, "Voronoi_volume_A3": 17.2, "Bader_charge_e": -0.0}, "top_over_its_two_ends_eV": {"r²SCAN": [1.69, 1.69]}, "top_over_the_lowest_form_eV": {"r²SCAN": 1.7}}], "lowest_route_in_any_direction": {"hops_in_a_repeat": 4, "repeat_A": 2.69, "highest_hop": 2, "migration_barrier_eV": {"r²SCAN": 1.7, "PBEsol": 1.82, "RPBE": 1.59}}}, {"defect": "Zn as an interstitial, or on a site beside an interstitial Rh atom", "not_calculated": "The learned potential put this defect's forms, and any routes that it found, over 1 eV above another's."}], "at_the_boundary": [{"defect": "Zn on a site", "searched": {"PET-MAD": {"starts": 27, "forms": 11}, "r²SCAN": {"forms": 5}}, "forms": [{"form": "A", "Zn": {"height_A": 1.27, "neighbours_A": {"Rh": [2.38, 2.54, 2.57, 2.57, 2.64, 2.64, 2.66, 2.75, 2.88, 2.89]}, "next_atom_beyond_those_A": 3.6, "Voronoi_volume_A3": 14.4, "from_the_nearest_Rh_site_A": 0.07, "Bader_charge_e": 0.45}, "over_the_lowest_form_eV": {"r²SCAN": 0.0}}], "lowest_form_over_the_lowest_state_of_Zn_here_eV": {"r²SCAN": 0.0, "PBEsol": 0.0, "RPBE": 0.0}}, {"defect": "Zn in place of Rh, with one Rh vacancy", "searched": {"PET-MAD": {"starts": 252, "forms": 248, "paths": 823}, "r²SCAN": {"forms": 24, "paths": 16, "further_tops_looked_at": 11}}, "forms": [{"form": "A", "Zn": {"height_A": 0.68, "neighbours_A": {"Rh": [2.66, 2.71, 2.72, 2.78, 2.78, 2.78, 2.85, 2.85, 3.0]}, "next_atom_beyond_those_A": 3.48, "Voronoi_volume_A3": 18.4, "from_the_nearest_Rh_site_A": 0.54, "Bader_charge_e": 0.52}, "emptiest_Rh_site_before_it_was_emptied": {"height_A": 1.15, "neighbours_A": {"Rh": [2.37, 2.58, 2.58, 2.6, 2.6, 2.65, 2.65, 2.78, 2.78, 2.85]}, "next_atom_beyond_those_A": 3.63, "Voronoi_volume_A3": 14.3}, "nearest_atom_to_that_site_now_A": 1.83, "Zn_to_that_A": 1.83, "over_the_lowest_form_eV": {"r²SCAN": 0.0}}, {"form": "B", "Zn": {"height_A": 1.27, "neighbours_A": {"Rh": [2.57, 2.63, 2.65, 2.74, 2.75, 2.82, 2.87, 3.02, 3.11, 3.23]}, "next_atom_beyond_those_A": 3.27, "Voronoi_volume_A3": 17.2, "from_the_nearest_Rh_site_A": 0.68, "Bader_charge_e": 0.54}, "emptiest_Rh_site_before_it_was_emptied": {"height_A": 1.15, "neighbours_A": {"Rh": [2.37, 2.58, 2.58, 2.6, 2.6, 2.65, 2.65, 2.78, 2.78, 2.85]}, "next_atom_beyond_those_A": 3.63, "Voronoi_volume_A3": 14.3}, "nearest_atom_to_that_site_now_A": 2.09, "Zn_to_that_A": 2.13, "over_the_lowest_form_eV": {"r²SCAN": 0.08}}, {"form": "C", "Zn": {"height_A": 1.19, "neighbours_A": {"Rh": [2.37, 2.52, 2.55, 2.56, 2.62, 2.65, 2.68, 2.79, 2.82, 2.85]}, "next_atom_beyond_those_A": 3.57, "Voronoi_volume_A3": 14.2, "from_the_nearest_Rh_site_A": 0.09, "Bader_charge_e": 0.44}, "emptiest_Rh_site_before_it_was_emptied": {"height_A": 1.15, "neighbours_A": {"Rh": [2.37, 2.58, 2.58, 2.6, 2.6, 2.65, 2.65, 2.78, 2.78, 2.85]}, "next_atom_beyond_those_A": 3.63, "Voronoi_volume_A3": 14.3}, "nearest_atom_to_that_site_now_A": 2.08, "Zn_to_that_A": 4.58, "over_the_lowest_form_eV": {"r²SCAN": 0.08}}, {"form": "D", "Zn": {"height_A": 1.26, "neighbours_A": {"Rh": [2.38, 2.52, 2.57, 2.57, 2.63, 2.64, 2.66, 2.74, 2.87, 2.89]}, "next_atom_beyond_those_A": 3.57, "Voronoi_volume_A3": 14.2, "from_the_nearest_Rh_site_A": 0.08, "Bader_charge_e": 0.45}, "emptiest_Rh_site_before_it_was_emptied": {"height_A": 1.15, "neighbours_A": {"Rh": [2.37, 2.58, 2.58, 2.6, 2.6, 2.65, 2.65, 2.78, 2.78, 2.85]}, "next_atom_beyond_those_A": 3.63, "Voronoi_volume_A3": 14.3}, "nearest_atom_to_that_site_now_A": 2.08, "Zn_to_that_A": 5.13, "over_the_lowest_form_eV": {"r²SCAN": 0.08}}, {"form": "E", "Zn": {"height_A": 1.58, "neighbours_A": {"Rh": [2.65, 2.65, 2.66, 2.66, 2.7, 2.7, 2.84, 2.89, 2.89, 2.9]}, "next_atom_beyond_those_A": 3.38, "Voronoi_volume_A3": 16.5, "from_the_nearest_Rh_site_A": 0.24, "Bader_charge_e": 0.49}, "emptiest_Rh_site_before_it_was_emptied": {"height_A": 1.15, "neighbours_A": {"Rh": [2.37, 2.58, 2.58, 2.6, 2.6, 2.65, 2.65, 2.78, 2.78, 2.85]}, "next_atom_beyond_those_A": 3.63, "Voronoi_volume_A3": 14.3}, "nearest_atom_to_that_site_now_A": 2.08, "Zn_to_that_A": 2.44, "over_the_lowest_form_eV": {"r²SCAN": 0.11}}, {"form": "F", "Zn": {"height_A": 1.67, "neighbours_A": {"Rh": [2.65, 2.65, 2.66, 2.66, 2.7, 2.7, 2.84, 2.88, 2.88, 2.89]}, "next_atom_beyond_those_A": 3.38, "Voronoi_volume_A3": 16.5, "from_the_nearest_Rh_site_A": 0.22, "Bader_charge_e": 0.49}, "emptiest_Rh_site_before_it_was_emptied": {"height_A": 1.22, "neighbours_A": {"Rh": [2.37, 2.59, 2.59, 2.6, 2.61, 2.64, 2.64, 2.79, 2.83, 2.83]}, "next_atom_beyond_those_A": 3.64, "Voronoi_volume_A3": 14.4}, "nearest_atom_to_that_site_now_A": 2.07, "Zn_to_that_A": 2.47, "over_the_lowest_form_eV": {"r²SCAN": 0.14}}, {"form": "G", "Zn": {"height_A": 1.31, "neighbours_A": {"Rh": [2.39, 2.51, 2.51, 2.56, 2.75, 2.75, 2.76, 2.76, 3.04]}, "next_atom_beyond_those_A": 3.43, "Voronoi_volume_A3": 16.2, "from_the_nearest_Rh_site_A": 0.24, "Bader_charge_e": 0.43}, "emptiest_Rh_site_before_it_was_emptied": {"height_A": 1.87, "neighbours_A": {"Rh": [2.61, 2.64, 2.64, 2.7, 2.71, 2.71, 2.73, 2.74, 2.74, 2.76, 2.76]}, "next_atom_beyond_those_A": 3.66, "Voronoi_volume_A3": 15.0}, "nearest_atom_to_that_site_now_A": 2.37, "Zn_to_that_A": 2.37, "over_the_lowest_form_eV": {"r²SCAN": 0.54}}], "lowest_form_over_the_lowest_state_of_Zn_here_eV": {"r²SCAN": 1.1, "PBEsol": 1.17, "RPBE": 0.91}, "main_hops": [{"hop": 1, "between_forms": ["F", "G"], "atoms_that_move_A": [["Zn", 2.23]], "Zn_at_the_top": {"height_A": 1.34, "neighbours_A": {"Rh": [2.44, 2.44, 2.49, 2.55, 2.55]}, "next_atom_beyond_those_A": 2.84, "Voronoi_volume_A3": 17.5, "Bader_charge_e": 0.45}, "top_over_its_two_ends_eV": {"r²SCAN": [0.45, 0.05]}, "top_over_the_lowest_form_eV": {"r²SCAN": 0.59}}, {"hop": 2, "between_forms": ["C", "B"], "atoms_that_move_A": [["Rh", 2.36], ["Zn", 2.08]], "Zn_at_the_top": {"height_A": 1.14, "neighbours_A": {"Rh": [2.45, 2.49, 2.53, 2.57, 2.59, 2.77, 2.88, 3.07]}, "next_atom_beyond_those_A": 3.27, "Voronoi_volume_A3": 15.9, "Bader_charge_e": 0.48}, "top_over_its_two_ends_eV": {"r²SCAN": [0.93, 0.93]}, "top_over_the_lowest_form_eV": {"r²SCAN": 1.01}}, {"hop": 3, "between_forms": ["E", "B"], "atoms_that_move_A": [["Rh", 2.73], ["Rh", 2.58]], "Rh_at_the_top": {"height_A": 1.12, "neighbours_A": {"Rh": [2.46, 2.48, 2.5, 2.56, 2.64, 2.74, 2.77, 2.91]}, "next_atom_beyond_those_A": 3.26, "Voronoi_volume_A3": 15.5, "Bader_charge_e": 0.01}, "top_over_its_two_ends_eV": {"r²SCAN": [0.97, 1.01]}, "top_over_the_lowest_form_eV": {"r²SCAN": 1.08}}, {"hop": 4, "between_forms": ["one that isn't listed", "one that isn't listed"], "atoms_that_move_A": [["Rh", 2.6]], "Rh_at_the_top": {"height_A": 1.2, "neighbours_A": {"Rh": [2.42, 2.51, 2.55, 2.59, 2.77, 2.81]}, "next_atom_beyond_those_A": 3.09, "Voronoi_volume_A3": 17.6, "Bader_charge_e": 0.03}, "top_over_the_lowest_form_eV": {"r²SCAN": 1.16}}, {"hop": 5, "between_forms": ["one that isn't listed", "one that isn't listed"], "atoms_that_move_A": [["Rh", 2.58], ["Rh", 2.58]], "Rh_at_the_top": {"height_A": 1.46, "neighbours_A": {"Rh": [2.46, 2.47, 2.5, 2.55, 2.61, 2.68, 2.9]}, "next_atom_beyond_those_A": 3.08, "Voronoi_volume_A3": 15.8, "Bader_charge_e": 0.02}, "top_over_the_lowest_form_eV": {"r²SCAN": 1.26}}, {"hop": 6, "between_forms": ["D", "A"], "atoms_that_move_A": [["Rh", 2.61], ["Rh", 2.56]], "Rh_at_the_top": {"height_A": 1.07, "neighbours_A": {"Rh": [2.43, 2.46, 2.5, 2.59, 2.63, 2.69, 2.81]}, "next_atom_beyond_those_A": 3.07, "Voronoi_volume_A3": 15.7, "Bader_charge_e": 0.03}, "top_over_its_two_ends_eV": {"r²SCAN": [1.19, 1.27]}, "top_over_the_lowest_form_eV": {"r²SCAN": 1.27}}], "lowest_route_along_[001]": {"hops_in_a_repeat": 6, "repeat_A": {"[001]": 3.8, "[1-20]": 0.0}, "highest_hop": 3, "migration_barrier_eV": {"r²SCAN": 1.08, "PBEsol": 1.15, "RPBE": 1.0}}, "lowest_route_along_[1-20]": {"hops_in_a_repeat": 12, "repeat_A": {"[001]": 1.9, "[1-20]": 4.25}, "highest_hop": 6, "migration_barrier_eV": {"r²SCAN": 1.27, "PBEsol": 1.39, "RPBE": 1.21}}}, {"defect": "Zn as an interstitial, or on a site beside an interstitial Rh atom", "searched": {"PET-MAD": {"starts": 155, "forms": 26, "paths": 341}, "r²SCAN": {"forms": 3, "paths": 4, "further_tops_looked_at": 11}}, "forms": [{"form": "A", "Zn": {"height_A": 0.06, "neighbours_A": {"Rh": [2.34, 2.34, 2.46, 2.46, 2.47, 2.47, 2.53, 2.7, 2.7]}, "next_atom_beyond_those_A": 3.1, "Voronoi_volume_A3": 12.1, "from_the_nearest_Rh_site_A": 2.09, "Bader_charge_e": 0.4}, "over_the_lowest_form_eV": {"r²SCAN": 0.0}}, {"form": "B", "Zn": {"height_A": 1.22, "neighbours_A": {"Rh": [2.45, 2.46, 2.47, 2.56, 2.58, 2.61, 2.68, 2.76, 2.92, 2.97, 3.08]}, "next_atom_beyond_those_A": 3.54, "Voronoi_volume_A3": 13.9, "from_the_nearest_Rh_site_A": 0.21, "Bader_charge_e": 0.46}, "Rh_atom_farthest_off_a_site": {"height_A": 0.05, "neighbours_A": {"Rh": [2.34, 2.41, 2.48, 2.51, 2.52, 2.55, 2.71, 2.75], "Zn": [2.47]}, "next_atom_beyond_those_A": 3.01, "Voronoi_volume_A3": 12.5, "from_the_nearest_Rh_site_A": 2.02}, "Zn_to_that_A": 2.47, "host_atoms_well_off_their_sites": 1, "over_the_lowest_form_eV": {"r²SCAN": 0.54}}, {"form": "C", "Zn": {"height_A": 0.05, "neighbours_A": {"Rh": [2.71, 2.71, 2.76, 2.77, 2.79, 2.83, 2.87, 2.88, 2.88, 2.9, 2.98, 3.0, 3.04]}, "next_atom_beyond_those_A": 3.69, "Voronoi_volume_A3": 16.5, "from_the_nearest_Rh_site_A": 0.1, "Bader_charge_e": 0.52}, "Rh_atom_farthest_off_a_site": {"height_A": 0.07, "neighbours_A": {"Rh": [2.36, 2.36, 2.48, 2.51, 2.51, 2.52, 2.58, 2.71], "Zn": [2.71]}, "next_atom_beyond_those_A": 3.1, "Voronoi_volume_A3": 12.6, "from_the_nearest_Rh_site_A": 2.06}, "Zn_to_that_A": 2.71, "host_atoms_well_off_their_sites": 1, "over_the_lowest_form_eV": {"r²SCAN": 0.79}}], "lowest_form_over_the_lowest_state_of_Zn_here_eV": {"r²SCAN": 0.55, "PBEsol": 0.57, "RPBE": 0.55}, "main_hops": [{"hop": 1, "between_forms": ["A", "B"], "atoms_that_move_A": [["Zn", 2.25], ["Rh", 2.22]], "Zn_at_the_top": {"height_A": 0.46, "neighbours_A": {"Rh": [2.33, 2.37, 2.46, 2.56, 2.64, 2.66, 2.67, 2.72]}, "next_atom_beyond_those_A": 3.09, "Voronoi_volume_A3": 14.1, "Bader_charge_e": 0.44}, "top_over_its_two_ends_eV": {"r²SCAN": [1.23, 0.69]}, "top_over_the_lowest_form_eV": {"r²SCAN": 1.23}}, {"hop": 2, "between_forms": ["A", "C"], "atoms_that_move_A": [["Zn", 2.62], ["Rh", 2.6]], "Zn_at_the_top": {"height_A": 0.04, "neighbours_A": {"Rh": [2.35, 2.41, 2.42, 2.5, 2.51]}, "next_atom_beyond_those_A": 2.82, "Voronoi_volume_A3": 15.0, "Bader_charge_e": 0.47}, "top_over_its_two_ends_eV": {"r²SCAN": [1.61, 0.82]}, "top_over_the_lowest_form_eV": {"r²SCAN": 1.61}}, {"hop": 3, "between_forms": ["A", "C"], "atoms_that_move_A": [["Rh", 2.53], ["Zn", 2.36]], "Zn_at_the_top": {"height_A": 0.07, "neighbours_A": {"Rh": [2.36, 2.42, 2.42, 2.56, 2.56, 2.74, 2.79]}, "next_atom_beyond_those_A": 3.01, "Voronoi_volume_A3": 14.8, "Bader_charge_e": 0.48}, "top_over_its_two_ends_eV": {"r²SCAN": [1.69, 0.9]}, "top_over_the_lowest_form_eV": {"r²SCAN": 1.69}}], "lowest_route_along_[001]": {"hops_in_a_repeat": 3, "repeat_A": {"[001]": 3.8, "[1-20]": 0.0}, "highest_hop": 1, "migration_barrier_eV": {"r²SCAN": 1.23, "PBEsol": 1.32, "RPBE": 1.08}}, "lowest_route_along_[1-20]": {"hops_in_a_repeat": 2, "repeat_A": {"[001]": 1.9, "[1-20]": 4.25}, "highest_hop": 3, "migration_barrier_eV": {"r²SCAN": 1.69, "PBEsol": 1.83, "RPBE": 1.47}}}], "result": {"in the perfect crystal": {"carried_in_r²SCAN_by": "Zn in place of Rh, with one Rh vacancy", "activation_energy_eV": {"r²SCAN": 3.48, "PBEsol": 3.81, "RPBE": 3.24}}, "along [001]": {"carried_in_r²SCAN_by": "Zn as an interstitial, or on a site beside an interstitial Rh atom", "activation_energy_eV": {"r²SCAN": 1.77, "PBEsol": 1.89, "RPBE": 1.63}}, "along [1-20]": {"carried_in_r²SCAN_by": "Zn as an interstitial, or on a site beside an interstitial Rh atom", "activation_energy_eV": {"r²SCAN": 2.24, "PBEsol": 2.4, "RPBE": 2.03}}, "segregation_energy_eV_negative_if_bound": {"r²SCAN": -0.25, "PBEsol": -0.32, "RPBE": -0.24}, "easiest_top_over_the_lowest_state_in_the_perfect_crystal_eV": {"r²SCAN": 1.52, "PBEsol": 1.57, "RPBE": 1.39}, "easiest_direction_less_the_perfect_crystal_eV": {"r²SCAN": -1.71, "PBEsol": -1.93, "RPBE": -1.61}, "agreement": "The methods agree on the sign. In r²SCAN, PBEsol and RPBE the activation energy is lower along the boundary. They span 0.32 eV, or 17% of the largest.", "with_the_segregation_energy_counted": {"about": "That difference plus the segregation energy is the change in the activation energy of the flux of Zn, while it's dilute and in equilibrium with the perfect crystal. A strongly bound one soon fills its sites, and then gains less.", "easiest_direction_less_the_perfect_crystal_eV": {"r²SCAN": -1.96, "PBEsol": -2.25, "RPBE": -1.85}, "agreement": "The methods agree on the sign. In r²SCAN, PBEsol and RPBE that flux has a lower activation energy along the boundary. They span 0.40 eV, or 18% of the largest."}, "log10_rates": {"about": "The common logarithm of (kT/h) exp(−E/kT), per second, with that activation energy as E. The prefactor is assumed, and entropies and correlation are left out, so it may be off by a few powers of ten.", "at_100_C": {"easiest direction": {"r²SCAN": -11.0, "PBEsol": -12.6, "RPBE": -9.1, "spread": 3.5}, "perfect crystal": {"r²SCAN": -34.1, "PBEsol": -38.6, "RPBE": -30.9, "spread": 7.7}}, "at_400_C": {"easiest direction": {"r²SCAN": -0.1, "PBEsol": -1.0, "RPBE": 0.9, "spread": 1.9}, "perfect crystal": {"r²SCAN": -12.9, "PBEsol": -15.4, "RPBE": -11.1, "spread": 4.3}}}}, "structures": {"of": "Zn as an interstitial, or on a site beside an interstitial Rh atom, at the boundary, relaxed in r²SCAN", "cell_A": [[9.5016, -4.2492, 0.0], [0.0, 8.4984, 0.0], [0.0, 0.0, 26.248]], "boundary_at_z_A": 13.12, "symbols": "Rh Rh Rh Rh Rh Rh Rh Rh Rh Rh Rh Rh Rh Rh Rh Rh Rh Rh Rh Rh Rh Rh Rh Rh Rh Rh Rh Rh Rh Rh Rh Rh Rh Rh Rh Rh Rh Rh Rh Rh Rh Rh Rh Rh Rh Rh Rh Rh Rh Rh Rh Rh Rh Rh Rh Rh Rh Rh Rh Rh Rh Rh Rh Rh Rh Rh Rh Rh Rh Rh Rh Rh Rh Rh Rh Rh Rh Rh Rh Rh Rh Rh Rh Rh Rh Rh Rh Rh Rh Rh Rh Rh Rh Rh Rh Rh Rh Rh Rh Rh Rh Rh Rh Rh Rh Rh Rh Rh Rh Rh Rh Rh Rh Rh Rh Rh Rh Rh Rh Rh Rh Rh Rh Rh Rh Rh Rh Rh Rh Rh Rh Rh Rh Rh Rh Rh Rh Rh Rh Rh Rh Rh Rh Rh Rh Rh Rh Rh Rh Rh Zn", "lowest_form_A": [[0.95, 2.61, 1.15], [2.85, 0.88, 1.79], [2.85, 0.83, 24.38], [0.95, 2.54, 25.02], [0.95, 0.02, 26.21], [4.75, 2.61, 1.15], [6.65, 0.88, 1.79], [6.65, 0.83, 24.38], [4.75, 2.54, 25.02], [4.75, 0.02, 26.21], [2.85, 6.86, 1.15], [4.75, 5.13, 1.79], [4.75, 5.08, 24.38], [2.85, 6.79, 25.02], [2.85, 4.27, 26.21], [8.55, 2.61, 1.15], [10.45, 0.88, 1.79], [10.45, 0.83, 24.38], [8.55, 2.54, 25.02], [8.55, 0.02, 26.21], [6.65, 6.86, 1.15], [8.55, 5.13, 1.79], [8.55, 5.08, 24.38], [6.65, 6.79, 25.02], [6.65, 4.27, 26.21], [-0.95, 3.43, 2.68], [0.95, 1.71, 3.56], [2.85, 0.02, 4.36], [-0.95, 2.57, 5.23], [0.96, 0.87, 6.1], [0.95, 3.44, 6.89], [2.85, 1.74, 7.76], [0.96, 0.03, 8.62], [0.96, 2.59, 9.43], [2.84, 0.88, 10.31], [-0.93, 3.42, 11.22], [0.95, 1.69, 11.89], [0.94, 4.21, 13.09], [0.95, 1.63, 14.28], [-0.94, 3.36, 14.94], [2.84, 0.82, 15.86], [0.95, 2.53, 16.73], [-0.96, 4.22, 17.54], [2.85, 1.68, 18.4], [0.95, 3.37, 19.27], [0.95, 0.81, 20.06], [-0.95, 2.51, 20.94], [0.95, 4.21, 21.8], [0.95, 1.65, 22.6], [-0.95, 3.38, 23.48], [2.85, 3.43, 2.68], [4.75, 1.71, 3.56], [6.65, 0.02, 4.36], [2.85, 2.57, 5.23], [4.75, 0.88, 6.08], [4.75, 3.44, 6.9], [6.65, 1.74, 7.76], [4.75, 0.05, 8.56], [4.75, 2.6, 9.45], [6.66, 0.88, 10.31], [2.84, 3.4, 11.24], [4.75, 1.68, 11.89], [4.75, 4.1, 13.11], [4.75, 1.62, 14.28], [2.84, 3.35, 14.94], [6.66, 0.82, 15.86], [4.75, 2.54, 16.72], [2.85, 4.22, 17.52], [6.65, 1.68, 18.4], [4.75, 3.37, 19.27], [4.75, 0.82, 20.09], [2.85, 2.51, 20.94], [4.75, 4.21, 21.8], [4.75, 1.65, 22.6], [2.85, 3.38, 23.48], [0.95, 7.68, 2.68], [2.85, 5.96, 3.57], [4.75, 4.27, 4.37], [0.95, 6.82, 5.23], [2.85, 5.12, 6.11], [2.85, 7.68, 6.88], [4.75, 5.98, 7.78], [2.86, 4.28, 8.65], [2.84, 6.84, 9.42], [4.75, 5.12, 10.36], [0.93, 7.67, 11.22], [2.72, 5.92, 11.86], [2.81, 8.5, 13.08], [2.75, 5.86, 14.31], [0.94, 7.61, 14.94], [4.75, 5.06, 15.82], [2.84, 6.78, 16.75], [0.96, 8.47, 17.54], [4.75, 5.92, 18.39], [2.85, 7.62, 19.28], [2.85, 5.06, 20.05], [0.95, 6.76, 20.94], [2.85, 8.46, 21.81], [2.85, 5.9, 22.59], [0.95, 7.62, 23.48], [6.65, 3.43, 2.68], [8.55, 1.71, 3.56], [10.45, 0.02, 4.37], [6.65, 2.57, 5.23], [8.55, 0.87, 6.1], [8.55, 3.44, 6.89], [10.45, 1.73, 7.76], [8.54, 0.03, 8.62], [8.55, 2.59, 9.43], [10.42, 0.86, 10.29], [6.66, 3.41, 11.24], [8.55, 1.69, 11.89], [8.57, 4.21, 13.09], [8.55, 1.63, 14.28], [6.66, 3.35, 14.94], [10.42, 0.8, 15.87], [8.55, 2.53, 16.73], [6.65, 4.22, 17.52], [10.45, 1.67, 18.4], [8.55, 3.37, 19.27], [8.55, 0.81, 20.06], [6.65, 2.51, 20.94], [8.55, 4.21, 21.8], [8.55, 1.65, 22.6], [6.65, 3.38, 23.48], [4.75, 7.68, 2.68], [6.65, 5.96, 3.57], [8.55, 4.27, 4.37], [4.75, 6.82, 5.23], [6.65, 5.12, 6.11], [6.65, 7.68, 6.88], [8.56, 5.98, 7.76], [6.65, 4.28, 8.65], [6.66, 6.84, 9.42], [8.58, 5.11, 10.29], [4.75, 7.74, 11.01], [6.78, 5.92, 11.86], [6.69, 8.5, 13.08], [6.75, 5.86, 14.31], [4.75, 7.68, 15.16], [8.58, 5.05, 15.87], [6.66, 6.78, 16.75], [4.75, 8.49, 17.6], [8.56, 5.92, 18.4], [6.65, 7.62, 19.28], [6.65, 5.06, 20.05], [4.75, 6.76, 20.94], [6.65, 8.46, 21.81], [6.65, 5.9, 22.59], [4.75, 7.62, 23.48], [4.75, -1.87, 13.07]], "top_of_the_easiest_route_A": [[0.95, 2.61, 1.15], [2.85, 0.88, 1.79], [2.85, 0.83, 24.38], [0.95, 2.54, 25.02], [0.95, 0.02, 26.21], [4.75, 2.61, 1.15], [6.65, 0.88, 1.79], [6.65, 0.83, 24.38], [4.75, 2.54, 25.02], [4.75, 0.02, 26.21], [2.85, 6.86, 1.15], [4.75, 5.13, 1.79], [4.75, 5.08, 24.38], [2.85, 6.79, 25.02], [2.85, 4.27, 26.21], [8.55, 2.61, 1.15], [10.45, 0.88, 1.79], [10.45, 0.83, 24.38], [8.55, 2.54, 25.02], [8.55, 0.02, 26.21], [6.65, 6.86, 1.15], [8.55, 5.13, 1.79], [8.55, 5.08, 24.38], [6.65, 6.79, 25.02], [6.65, 4.27, 26.21], [-0.95, 3.41, 2.68], [0.95, 1.66, 3.56], [2.85, -0.03, 4.36], [-0.96, 2.5, 5.22], [0.95, 0.78, 6.09], [0.94, 3.32, 6.89], [2.84, 1.61, 7.76], [0.97, -0.12, 8.61], [0.93, 2.44, 9.43], [2.84, 0.72, 10.32], [-0.97, 3.23, 11.22], [0.94, 1.5, 11.88], [0.96, 4.25, 13.05], [1.01, 1.84, 14.27], [-0.87, 3.66, 15.12], [2.82, 1.0, 15.87], [0.97, 2.7, 16.76], [-0.95, 4.38, 17.57], [2.86, 1.81, 18.4], [0.96, 3.49, 19.28], [0.95, 0.91, 20.06], [-0.95, 2.58, 20.93], [0.95, 4.27, 21.8], [0.95, 1.69, 22.59], [-0.95, 3.4, 23.48], [2.85, 3.4, 2.69], [4.75, 1.66, 3.56], [6.65, -0.03, 4.36], [2.85, 2.49, 5.23], [4.75, 0.78, 6.1], [4.74, 3.32, 6.89], [6.65, 1.61, 7.77], [4.74, -0.11, 8.62], [4.73, 2.43, 9.43], [6.65, 0.69, 10.31], [2.81, 3.26, 11.2], [4.73, 1.5, 11.86], [4.71, 4.01, 12.89], [4.75, 1.82, 14.26], [2.86, 3.53, 14.91], [6.65, 0.98, 15.85], [4.76, 2.7, 16.71], [2.86, 4.37, 17.53], [6.65, 1.81, 18.4], [4.76, 3.48, 19.27], [4.76, 0.91, 20.08], [2.86, 2.59, 20.94], [4.75, 4.27, 21.8], [4.76, 1.69, 22.6], [2.85, 3.41, 23.49], [0.95, 7.65, 2.68], [2.85, 5.91, 3.56], [4.75, 4.22, 4.36], [0.95, 6.74, 5.22], [2.85, 5.03, 6.09], [2.85, 7.57, 6.89], [4.75, 5.86, 7.74], [2.82, 4.13, 8.6], [2.86, 6.69, 9.43], [4.69, 4.94, 10.28], [0.98, 7.5, 11.18], [2.85, 5.77, 11.88], [2.84, 8.5, 13.04], [2.8, 6.08, 14.26], [0.94, 7.78, 14.91], [4.76, 5.21, 15.83], [2.85, 6.94, 16.74], [0.95, 8.62, 17.53], [4.76, 6.05, 18.37], [2.85, 7.74, 19.27], [2.86, 5.16, 20.06], [0.95, 6.84, 20.94], [2.85, 8.52, 21.8], [2.85, 5.94, 22.59], [0.95, 7.66, 23.49], [6.65, 3.4, 2.69], [8.55, 1.67, 3.56], [10.45, -0.03, 4.36], [6.65, 2.49, 5.23], [8.55, 0.78, 6.09], [8.55, 3.32, 6.89], [10.45, 1.61, 7.76], [8.55, -0.11, 8.63], [8.56, 2.43, 9.42], [10.45, 0.72, 10.31], [6.63, 3.18, 11.15], [8.55, 1.49, 11.85], [8.63, 3.95, 12.87], [8.57, 1.81, 14.27], [6.67, 3.58, 14.87], [10.48, 0.99, 15.88], [8.55, 2.7, 16.72], [6.65, 4.38, 17.48], [10.45, 1.81, 18.41], [8.55, 3.48, 19.27], [8.55, 0.92, 20.08], [6.65, 2.59, 20.94], [8.55, 4.27, 21.8], [8.55, 1.69, 22.6], [6.65, 3.41, 23.49], [4.75, 7.66, 2.68], [6.65, 5.91, 3.56], [8.55, 4.22, 4.36], [4.75, 6.74, 5.22], [6.65, 5.03, 6.09], [6.65, 7.58, 6.89], [8.55, 5.86, 7.74], [6.64, 4.13, 8.61], [6.64, 6.69, 9.39], [8.6, 4.93, 10.26], [4.77, 7.5, 11.23], [6.65, 5.63, 11.69], [6.63, 8.6, 13.16], [8.01, 6.26, 13.56], [4.66, 7.9, 15.1], [8.56, 5.2, 15.86], [6.65, 6.94, 16.67], [4.76, 8.62, 17.58], [8.55, 6.05, 18.38], [6.66, 7.73, 19.26], [6.65, 5.16, 20.04], [4.75, 6.83, 20.93], [6.65, 8.52, 21.79], [6.65, 5.94, 22.59], [4.75, 7.65, 23.48], [5.37, -2.22, 13.59]]}, "run_times": ["search for forms and paths on the learned potential PET-MAD, 25 runs (107 to 151 atoms): 2 to 2,204 s each on 8 vCPUs (AMD EPYC, AMD EPYC 9755, Intel Xeon).", "search for forms and paths on the learned potential PET-MAD, 3 runs (149 to 151 atoms): 37 to 3,281 s each on 16 vCPUs (AMD EPYC, AMD EPYC 9755, Intel Xeon).", "force constants on the learned potential PET-MAD, from which DFT's optimiser starts, 21 runs (149 to 151 atoms): 51 to 284 s each on 8 vCPUs (AMD EPYC, AMD EPYC 9755, Intel Xeon).", "r²SCAN relaxations of forms, paths and saddles in the DFT code, 27 runs (149 to 151 atoms): 12 to 111 s each on one H100.", "r²SCAN single point, with a search for lower electronic states, in the DFT code, 27 runs (107 to 151 atoms): 33 to 115 s each on one H100.", "PBEsol stresses of the perfect crystal, for its lattice, in the DFT code (1 atoms): 6 s on 16 vCPUs (AMD EPYC).", "PBEsol single point, with a search for lower electronic states, in the DFT code, 8 runs (149 to 151 atoms): 27 to 68 s each on one H100.", "RPBE stresses of the perfect crystal, for its lattice, in the DFT code (1 atoms): 5 s on 16 vCPUs (AMD EPYC).", "RPBE single point, with a search for lower electronic states, in the DFT code, 8 runs (149 to 151 atoms): 27 to 40 s each on one H100.", "r²SCAN single point, with a search for lower electronic states, in the DFT code, 2 runs (108 to 150 atoms): 39 to 61 s each on one H200.", "PBEsol single point, with a search for lower electronic states, in the DFT code (150 atoms): 33 s on one H200.", "RPBE single point, with a search for lower electronic states, in the DFT code (150 atoms): 27 s on one H200.", "r²SCAN relaxations of forms, paths and saddles in the DFT code, 6 runs (107 to 108 atoms): 239 to 545 s each on 8 vCPUs (AMD EPYC, AMD EPYC 9755).", "PBEsol single point, with a search for lower electronic states, in the DFT code, 5 runs (107 to 108 atoms): 139 to 459 s each on 8 vCPUs (AMD EPYC, AMD EPYC 9755).", "RPBE single point, with a search for lower electronic states, in the DFT code, 5 runs (107 to 108 atoms): 259 to 448 s each on 8 vCPUs (AMD EPYC, AMD EPYC 9755)."]}